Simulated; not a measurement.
{"formula": "YRh2Pt", "space_group": "R-3m", "property": "electric field gradients and quadrupole couplings", "method": {"name": "r²SCAN", "program": "dft", "known_error": "These runs use's own PAW data, which differ from the ground state's."}, "notes": ["The gradients are for atoms at rest. Vzz is the tensor's principal value of largest size. A site's number counts its element's sites in the structure's order.", "Spin–orbit coupling is left out, which can move the gradients at and beside Pt. In our tests it moved some heavy elements' by next to nothing, and Bi's in Bi₂Se₃ by over half."], "caution": "Some of these results are doubtful; see the notes after them.", "values": {"sites": {"Y1": {"Vzz_1e21_V_per_m2": 9.62, "asymmetry": 0.0}, "Y2": {"Vzz_1e21_V_per_m2": 1.87, "asymmetry": 0.0}, "Rh": {"Vzz_1e21_V_per_m2": -3.76, "asymmetry": 0.6}, "Pt1": {"Vzz_1e21_V_per_m2": -20.2, "asymmetry": 0.0, "Vzz_axis": "along c"}, "Pt2": {"Vzz_1e21_V_per_m2": -9.68, "asymmetry": 0.0, "Vzz_axis": "along c"}}}, "structure": {"cell": {"a": 5.252, "c": 26.299}, "sites": [["Y", "3a", 0, 0, 0], ["Y", "6c", 0, 0, 0.1384], ["Rh", "18h", 0.1653, 0.8347, 0.2499], ["Pt", "3b", 0, 0, 0.5], ["Pt", "6c", 0, 0, 0.3331]], "relaxed_in": "r²SCAN", "starting_structure": "a guess, made by putting other elements into another crystal's structure, and relaxing or resizing it with learned potentials"}, "ground_state": {"method": "r²SCAN", "program": "dft", "energy_above_hull_meV_per_atom": 0, "magnetic_order": "none"}, "notes_on_the_results": {"notes": ["By Löwdin's projections in the DFT code, Pt1's d orbitals hold 8.91 electrons, and dxy + dx²−y² − (dxz + dyz)/2 − dz² is +0.16, with z along the axis of Vzz; Pt2's d orbitals hold 8.95 electrons, and dxy + dx²−y² − (dxz + dyz)/2 − dz² is +0.24, with z along the axis of Vzz. These counts move charge from anions to cations, so they compare only between sites with like neighbours, and to about 0.03 electron. A positive imbalance makes Vzz more positive, but uneven p orbitals, which aren't counted, often outweigh it.", "The gradient at Pt1 and Pt2 is what is left of large parts that cancel.", "At Y1, Y2 and Rh, a coarser mesh of k-points may change the gradient by up to a quarter, or by 0.04 × 10²¹ V/m² where it is small.", "We haven't compared a gradient at Pt1 and Pt2 with measurement, so the known error doesn't cover it."]}, "run_times": {"this_property": ["r²SCAN single point with electric field gradients (12 atoms, 864 k-points): 1.9 min on 4 vCPUs (Intel Xeon).", "r²SCAN single point with electric field gradients on a coarser k-mesh as a check (12 atoms, 500 k-points): 48 s on 4 vCPUs (Intel Xeon).", "r²SCAN single point (12 atoms, 500 k-points): 34 s on 4 vCPUs (AMD EPYC).", "Together these used 13 vCPU-minutes."]}}